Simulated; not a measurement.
{"property": "how strain changes a point defect's energies", "host": "wurtzite ZnO", "formula": "ZnO", "defect": "Pd on a site of Zn", "symbol": "Pd_Zn", "method": "Plane-wave PAW DFT, in a supercell of 300 sites with one k-point at Γ, Gaussian smearing of 0.01 eV and no symmetry, at 0 K and without vibrations, dispersion or spin–orbit coupling. Each charge starts from its own lowest site, structure and spin, which a search of many sites, rebonded shapes and random moves had found in r²SCAN and HSE06, without strain. HSE06 relaxed the atoms to 0.005 eV/Å without strain, and to 0.01 at each strain of the series. DD-r²SCAN, r²SCAN and HSEsol each moved the atoms again, without strain. Each method has its own lattice and elastic constants, and its cutoff's middle is 510 eV in HSE06, 570 eV in DD-r²SCAN, 570 eV in r²SCAN and 570 eV in HSEsol. DD-r²SCAN is a dielectric-dependent global hybrid on r²SCAN, whose 23.1% of exact exchange is the inverse of r²SCAN's optical permittivity. Each relaxed cell was searched for lower electronic states, with an open shell's net spin held. A strained one starts from the unstrained structure and magnetic order, so another form may come lower under strain. Dipoles come from the stress less the perfect supercell's, averaged over the defect's own symmetry. Charged formation energies have Kumagai and Oba's correction, with r²SCAN's static permittivity and its slope in the strain. Their dipoles take the band edge's own slope, in place of the program's estimated offset.", "known_error": "Against measurements, and as a share of their mean size, HSE06 missed the volumes of 12 dopants in Si, Ge, GaAs and diamond by 20% on average, the pressure shifts of 16 levels in Si, Ge, GaAs and InP by 19%, and the traceless dipoles of 6 defects in Si and diamond by 26%, with every clear sign right. Most of those levels' shifts are largely the band's own. No other host was checked, and so no oxide or nitride.", "definitions": "Strain and stress are positive in tension. The conventional cell's a lies along x and its b in the plane of x and y, and tensors are listed as xx, yy, zz, yz, xz and xy. The elastic dipole is minus the formation energy's slope in the strain, with the atoms' chemical potentials fixed. The relaxation volume is that energy's slope in the pressure, where 1 Å³ is 6.24 meV/GPa. It's the crystal's change of volume at a fixed number of sites. An atom's listed neighbours are only its nearest, and may leave out bonds that are over about a tenth longer. A charged defect's values depend on where its electrons go, and have the Fermi level tied to the valence band's top unless they name the conduction band. Where a strain splits either edge, dipoles and slopes take its mean, while the series takes the highest valence state and the lowest conduction one. Under biaxial strain the crystal is a film on the named plane with a free face, and under uniaxial stress a bar along the named direction with free sides, both by linear elasticity. Slopes are for the printed orientation under each equivalent plane or direction. The series takes at each sign the one that lowers the energy most, as if the defect could turn. Each charge is oriented and turned by itself, so the difference of two charges' printed slopes needn't be a level's. The values hold only for the printed form and its copies under the host's symmetry. Any form on an unlike site or along an unlike bond (basal instead of along c, or the reverse) wasn't strained, though it can lie close in energy and have slopes of the other sign.", "notes": ["By the search it can also take the charge +2, at which it wasn't strained.", "r²SCAN has no value for the charge -1, since a carrier spread over the supercell."], "host_crystal": {"space_group": "P6_3mc", "a_b_c_Å": {"HSE06": [3.249, 3.249, 5.221], "DD-r²SCAN": [3.226, 3.226, 5.176], "r²SCAN": [3.236, 3.236, 5.211], "HSEsol": [3.215, 3.215, 5.167]}, "volume_per_atom_Å3": {"HSE06": 11.94, "DD-r²SCAN": 11.66, "r²SCAN": 11.81, "HSEsol": 11.57}, "bulk_modulus_GPa": {"HSE06": 145, "DD-r²SCAN": 158, "r²SCAN": 150, "HSEsol": 158}, "elastic_constants_in_HSE06_GPa": {"C11": 213, "C12": 121, "C13": 105, "C33": 219, "C44": 43, "C66": 46}, "band_gap_eV": {"HSE06": 2.52, "DD-r²SCAN": 3.41, "r²SCAN": 1.26, "HSEsol": 2.48}, "gap_under_pressure_meV_per_GPa": {"HSE06": 16.1, "DD-r²SCAN": 15.4, "r²SCAN": 10.3, "HSEsol": 14.6}, "dipole_to_add_per_unit_charge_for_the_conduction_band_in_HSE06_eV": [1.6, 1.6, 3.6, 0.0, 0.0, 0.0]}, "states": [{"charge": 1, "net_spin_μB": 3, "structure_in_HSE06": {"point_group_within_0.04_Å": "3m", "in_words": "One Pd has 4 O at 2.04 to 2.06 Å, and lies on a site of Zn, which in the perfect crystal has 4 neighbours at a mean 1.98 Å. The largest moments, in μB, are 1.67 on Pd, 0.29 on O, 0.29 on O and 0.29 on O.", "nearest_atoms_Å": ["Pd 0.00 0.00 0.00", "O 0.00 1.95 -0.61", "O -1.69 -0.97 -0.61", "O 1.69 -0.97 -0.61", "O 0.00 0.00 2.06"]}, "Bader_charges_and_volumes_in_HSE06": "Pd +1.20 e and 15.6 Å³; the perfect host's O -1.31 e and 13.4 Å³; the perfect host's Zn +1.31 e and 10.4 Å³", "elastic_dipole_eV": {"HSE06": [6.7, 6.7, 5.3, 0.0, 0.0, 0.0], "DD-r²SCAN": [7.3, 7.3, 5.7, 0.0, 0.0, 0.0], "r²SCAN": [7.0, 7.0, 5.8, 0.0, 0.0, 0.0], "HSEsol": [7.0, 7.0, 5.5, 0.0, 0.0, 0.0]}, "relaxation_volume_Å3": {"HSE06": 6.9, "DD-r²SCAN": 6.8, "r²SCAN": 7.1, "HSEsol": 6.6}, "relaxation_volume_with_the_Fermi_level_at_the_conduction_band_Å3": {"HSE06": 9.5, "DD-r²SCAN": 9.3, "r²SCAN": 8.7, "HSEsol": 8.9}, "slopes_of_the_formation_energy": {"meV_per_%_of_biaxial_strain": {"(0 0 1)": {"HSE06": -85, "DD-r²SCAN": -88, "r²SCAN": -82, "HSEsol": -84}}, "meV_per_%_of_strain_under_uniaxial_stress": {"[1 0 0], [1 1 0], [0 1 0]": {"HSE06": -24, "DD-r²SCAN": -24, "r²SCAN": -21, "HSEsol": -23}}}}, {"charge": 0, "net_spin_μB": 2, "structure_in_HSE06": {"point_group_within_0.04_Å": "m", "in_words": "One Pd has 4 O at 2.13 to 2.14 Å, and lies 0.17 Å from a site of Zn, which in the perfect crystal has 4 neighbours at a mean 1.98 Å. The largest moments, in μB, are 1.38 on Pd, 0.16 on O, 0.16 on O and 0.10 on O.", "nearest_atoms_Å": ["Pd 0.00 0.00 0.00", "O 1.78 1.03 -0.53", "O -1.69 1.19 -0.55", "O 0.10 0.06 2.14", "O 0.18 -2.06 -0.55"]}, "Bader_charges_and_volumes_in_HSE06": "Pd +0.97 e and 16.8 Å³", "elastic_dipole_eV": {"HSE06": [4.7, 6.9, 3.0, 0.1, 0.1, -1.8], "DD-r²SCAN": [5.2, 7.5, 3.1, 0.1, 0.2, -1.9], "r²SCAN": [4.5, 6.8, 2.8, 0.1, 0.2, -2.0], "HSEsol": [4.7, 7.0, 2.9, 0.1, 0.1, -2.0]}, "relaxation_volume_Å3": {"HSE06": 5.3, "DD-r²SCAN": 5.3, "r²SCAN": 5.0, "HSEsol": 4.9}, "slopes_of_the_formation_energy": {"meV_per_%_of_biaxial_strain": {"(0 0 1)": {"HSE06": -87, "DD-r²SCAN": -95, "r²SCAN": -85, "HSEsol": -87}}, "meV_per_%_of_strain_under_uniaxial_stress": {"[1 0 0], [1 1 0]": {"HSE06": -9, "DD-r²SCAN": -10, "r²SCAN": -5, "HSEsol": -7}, "[0 1 0]": {"HSE06": -55, "DD-r²SCAN": -58, "r²SCAN": -56, "HSEsol": -57}}}}, {"charge": -1, "net_spin_μB": 1, "structure_in_HSE06": {"point_group_within_0.04_Å": "m", "in_words": "One Pd has 2 O at 2.11 Å, 1 O at 2.31 Å and 2 Zn at 2.81 Å, and lies 0.57 Å from a site of Zn, which in the perfect crystal has 4 neighbours at a mean 1.98 Å. The host's other largest moves are O by 0.38 Å and O by 0.38 Å. The largest moments, in μB, are 0.76 on Pd.", "nearest_atoms_Å": ["Pd 0.00 0.00 0.00", "O -0.57 1.96 -0.53", "O 1.42 -1.48 -0.53", "O -0.45 -0.26 2.25", "Zn 2.79 -0.27 0.18", "Zn 1.16 2.55 0.18"]}, "Bader_charges_and_volumes_in_HSE06": "Pd +0.52 e and 18.6 Å³", "elastic_dipole_eV": {"HSE06": [5.4, 7.2, 3.9, 0.2, 0.3, -1.5], "DD-r²SCAN": [5.8, 7.5, 4.3, 0.1, 0.2, -1.5], "HSEsol": [5.0, 6.8, 3.2, 0.2, 0.3, -1.6]}, "relaxation_volume_Å3": {"HSE06": 6.0, "DD-r²SCAN": 5.9, "HSEsol": 5.1}, "relaxation_volume_with_the_Fermi_level_at_the_conduction_band_Å3": {"HSE06": 3.4, "DD-r²SCAN": 3.4, "HSEsol": 2.7}, "slopes_of_the_formation_energy": {"meV_per_%_of_biaxial_strain": {"(0 0 1)": {"HSE06": -89, "DD-r²SCAN": -89, "HSEsol": -86}}, "meV_per_%_of_strain_under_uniaxial_stress": {"[1 0 0], [1 1 0]": {"HSE06": -13, "DD-r²SCAN": -12, "HSEsol": -10}, "[0 1 0]": {"HSE06": -50, "DD-r²SCAN": -50, "HSEsol": -49}}}}], "levels": [{"transition": "(+1/0)", "above_the_valence_band_eV": {"HSE06": 1.18, "DD-r²SCAN": 1.49, "r²SCAN": 0.53, "HSEsol": 1.15}, "growth_of_its_distance_from_the_valence_band_meV_per_GPa": {"HSE06": -10, "DD-r²SCAN": -10, "r²SCAN": -13, "HSEsol": -11}, "growth_of_its_distance_from_the_conduction_band_meV_per_GPa": {"HSE06": 26, "DD-r²SCAN": 25, "r²SCAN": 23, "HSEsol": 25}}, {"transition": "(0/-1)", "above_the_valence_band_eV": {"HSE06": 2.45, "DD-r²SCAN": 2.97, "HSEsol": 2.42}, "growth_of_its_distance_from_the_valence_band_meV_per_GPa": {"HSE06": 4, "DD-r²SCAN": 4, "HSEsol": 1}, "growth_of_its_distance_from_the_conduction_band_meV_per_GPa": {"HSE06": 12, "DD-r²SCAN": 12, "HSEsol": 13}}], "agreement_of_the_methods": "Each of the defect's volumes and slopes has 3 to 4 methods. Of the 17 that aren't close to zero, they agree on every sign, and their range is a median 11% of the largest size. They agree on the order of the charges' volumes.", "series_in_HSE06": {"hydrostatic_pressure": {"volume_change_%": [-1.5, 0.0, 1.5], "pressure_GPa": [2.25, 0.0, -2.1], "band_gap_eV": [2.559, 2.524, 2.489], "charge_+1": {"change_in_formation_energy_meV": [94, 0, -92], "the_same_at_the_conduction_band_meV": [129, 0, -127], "mean_distance_from_Pd_to_its_4_nearest_O_Å": [2.038, 2.045, 2.052]}, "charge_0": {"change_in_formation_energy_meV": [73, 0, -72], "mean_distance_from_Pd_to_its_4_nearest_O_Å": [2.13, 2.139, 2.148]}, "charge_-1": {"change_in_formation_energy_meV": [79, 0, -82], "mean_distance_from_Pd_to_its_3_nearest_O_Å": [2.166, 2.176, 2.185]}, "(+1/0)_above_the_valence_band_eV": [1.155, 1.176, 1.196], "(0/-1)_above_the_valence_band_eV": [2.458, 2.452, 2.441]}, "biaxial_strain_on_(0 0 1)": {"strain_%": [-2.0, -1.0, 0.0, 1.0, 2.0], "stress_GPa": [-4.88, -2.39, 0.0, 2.27, 4.43], "volume_change_per_unit_strain": 1.04, "band_gap_eV": [2.508, 2.519, 2.524, 2.523, 2.516], "rise_of_the_valence_top_beyond_its_mean_slope_meV": [2, 1, 0, 1, 3], "charge_+1": {"change_in_formation_energy_meV": [156, 81, 0, -88, -179], "the_same_at_the_conduction_band_meV": [140, 76, 0, -89, -187], "mean_distance_from_Pd_to_its_4_nearest_O_Å": [2.035, 2.04, 2.045, 2.052, 2.058]}, "charge_0": {"change_in_formation_energy_meV": [165, 85, 0, -89, -181], "mean_distance_from_Pd_to_its_4_nearest_O_Å": [2.125, 2.131, 2.139, 2.146, 2.155]}, "charge_-1": {"change_in_formation_energy_meV": [161, 85, 0, -92, -192], "mean_distance_from_Pd_to_its_3_nearest_O_Å": [2.171, 2.174, 2.176, 2.178, 2.181]}, "(+1/0)_above_the_valence_band_eV": [1.185, 1.18, 1.176, 1.175, 1.174], "(0/-1)_above_the_valence_band_eV": [2.447, 2.452, 2.452, 2.448, 2.441]}, "uniaxial_stress_along_[1 0 0]_unless_another_is_named": {"strain_%": [-1.0, 0.0, 1.0], "stress_GPa": [-1.33, 0.0, 1.3], "volume_change_per_unit_strain": 0.29, "band_gap_eV": [2.506, 2.524, 2.507], "rise_of_the_valence_top_beyond_its_mean_slope_meV": [17, 0, 16], "charge_+1": {"change_in_formation_energy_meV": [39, 0, -9], "the_same_at_the_conduction_band_meV": [21, 0, -26], "mean_distance_from_Pd_to_its_4_nearest_O_Å": [2.044, 2.045, 2.047]}, "charge_0": {"direction": ["[1 0 0]", null, "[0 1 0]"], "change_in_formation_energy_meV": [6, 0, -56], "mean_distance_from_Pd_to_its_4_nearest_O_Å": [2.136, 2.139, 2.14]}, "charge_-1": {"direction": ["[1 0 0]", null, "[0 1 0]"], "change_in_formation_energy_meV": [-6, 0, -66], "mean_distance_from_Pd_to_its_3_nearest_O_Å": [2.177, 2.176, 2.179]}, "(+1/0)_above_the_valence_band_eV": [1.142, 1.176, 1.128], "(0/-1)_above_the_valence_band_eV": [2.44, 2.452, 2.442]}}, "run_times": ["HSE06 relaxation and search for lower states of the perfect supercell, in the DFT code (300 atoms): 42 s on one H200.", "HSE06 relaxation and search for lower states, in the DFT code, 3 runs (300 atoms): 60 to 96 s each on one H100.", "HSE06 relaxations and searches for lower states under strain of the perfect supercell, in the DFT code, 4 runs (300 atoms): 83 to 149 s each on one H200.", "HSE06 relaxations and searches for lower states under strain, in the DFT code, 3 runs (300 atoms): 343 to 565 s each on one H100.", "DD-r²SCAN relaxation and search for lower states of the perfect supercell, in the DFT code (300 atoms): 66 s on one H200.", "DD-r²SCAN relaxation and search for lower states, in the DFT code, 3 runs (300 atoms): 78 to 140 s each on one H100.", "r²SCAN relaxation and search for lower states of the perfect supercell, in the DFT code (300 atoms): 86 s on 32 vCPUs (AMD EPYC).", "r²SCAN relaxation and search for lower states, in the DFT code, 3 runs (300 atoms): 366 to 461 s each on 32 vCPUs (AMD EPYC, AMD EPYC 9755).", "HSEsol relaxation and search for lower states of the perfect supercell, in the DFT code (300 atoms): 69 s on one H100.", "HSEsol relaxation and search for lower states, in the DFT code, 3 runs (300 atoms): 72 to 102 s each on one H100."]}